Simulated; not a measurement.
{"series": "A film of wurtzite Al₀.₆₇Sc₀.₃₃N (0001), 8 cation planes thick, at the polar bulk's lattice, between Pt(111) electrodes, polarised upwards, with one N vacancy", "what_changes": "the defect's depth, from the bottom", "about": "These values are gathered from the members' own records, and the series may have further members that aren't given here. A pair of members is compared in the methods that have both. The methods disagree on it if two put it in opposite orders, each by more than any stated margin, and it's otherwise too close to tell if one is within that margin. Signs are counted likewise. A percentage is null where the mean size is within the margin. Agreement between methods doesn't show that they're right.", "quantities": [{"quantity": "the energy to make the defect, in eV, against half of N₂", "methods_and_checks": ["Each is a shorted, periodic stack at 0 K, relaxed in r²SCAN+rVV10 in VASP from one domain, with interfaces that the learned potential PET-MAD proposed. The other methods are single points on that structure. The electrodes are strained onto the film, by amounts and in cells that can differ between members. An alloy is one ordered arrangement. A stack with an electrode of pure Fe, Co or Ni has collinear spin, and any other has no spin, even if it's magnetic. A defect can trade electrons with the electrodes, and a charged one is then a sheet of charge, which can cost more than a dilute one would. These energies have no measured values to be checked against. Faces of nearly the same energy can have very different barriers, and the search can miss a lower one. Between HfO₂, Hf₀.₅Zr₀.₅O₂ and ZrO₂ on one electrode, beyond the usual shift between those films, 30% of the barriers differed by over 0.25 eV (14% of their mean), and the worst by 2.5 eV, which can reverse the change on switching. So such a difference may come from the face that was found, and not from the film or electrode."], "members": [{"member": "in the outermost layer at the bottom face", "note": "There is one in 55 Å², and the emptied site is -0.5 Å above the bottom cation plane.", "r²SCAN+rVV10": 1.19, "PBEsol": 1.06, "LDA": 1.39, "RPBE": 0.57}, {"member": "in the layer of cation plane 2", "note": "There is one in 55 Å², and the emptied site is 2.0 Å above the bottom cation plane.", "r²SCAN+rVV10": 3.66, "PBEsol": 3.24, "LDA": 3.71, "RPBE": 2.6}, {"member": "in the layer of cation plane 3", "note": "There is one in 55 Å², and the emptied site is 4.4 Å above the bottom cation plane.", "r²SCAN+rVV10": 3.95, "PBEsol": 3.52, "LDA": 3.93, "RPBE": 3.03}, {"member": "in the layer of cation plane 4", "note": "There is one in 55 Å², and the emptied site is 7.1 Å above the bottom cation plane.", "r²SCAN+rVV10": 4.09, "PBEsol": 3.66, "LDA": 4.09, "RPBE": 3.11}, {"member": "in the layer of cation plane 5", "note": "There is one in 55 Å², and the emptied site is 9.3 Å above the bottom cation plane.", "r²SCAN+rVV10": 4.02, "PBEsol": 3.58, "LDA": 3.98, "RPBE": 3.13}, {"member": "in the layer of cation plane 6", "note": "There is one in 55 Å², and the emptied site is 12.1 Å above the bottom cation plane.", "r²SCAN+rVV10": 3.97, "PBEsol": 3.55, "LDA": 3.98, "RPBE": 3.01}, {"member": "in the layer of cation plane 7", "note": "There is one in 55 Å², and the emptied site is 14.5 Å above the bottom cation plane.", "r²SCAN+rVV10": 3.79, "PBEsol": 3.37, "LDA": 3.8, "RPBE": 2.86}, {"member": "in the outermost layer at the top face", "note": "There is one in 55 Å², and the emptied site is 16.9 Å above the bottom cation plane. It has doubts on a distorted electrode.", "r²SCAN+rVV10": 2.13, "PBEsol": 1.79, "LDA": 2.04, "RPBE": 1.52}], "agreement": {"margin": 0.05, "all methods": {"on_each_member's_sign": {"agree": 8, "disagree": 0}, "on_each_pair's_order": {"agree": 24, "disagree": 0, "too_close_to_tell": 4}}, "PBEsol against r²SCAN+rVV10": {"on_each_member's_sign": {"agree": 8, "disagree": 0}, "on_each_pair's_order": {"agree": 26, "disagree": 0, "too_close_to_tell": 2}, "mean_difference": -0.379, "mean_absolute_difference_as_percent_of_the_mean_size": 11.3, "mean_absolute_difference_in_changes_between_members_as_percent_of_their_mean_size": 8.6}, "LDA against r²SCAN+rVV10": {"on_each_member's_sign": {"agree": 8, "disagree": 0}, "on_each_pair's_order": {"agree": 25, "disagree": 0, "too_close_to_tell": 3}, "mean_difference": 0.015, "mean_absolute_difference_as_percent_of_the_mean_size": 1.6, "mean_absolute_difference_in_changes_between_members_as_percent_of_their_mean_size": 8.4}, "RPBE against r²SCAN+rVV10": {"on_each_member's_sign": {"agree": 8, "disagree": 0}, "on_each_pair's_order": {"agree": 25, "disagree": 0, "too_close_to_tell": 3}, "mean_difference": -0.871, "mean_absolute_difference_as_percent_of_the_mean_size": 26.0, "mean_absolute_difference_in_changes_between_members_as_percent_of_their_mean_size": 16.8}}}]}